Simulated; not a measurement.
{"series": "added HF, on a rearranged form of amorphous SiO₂ with F", "what_changes": "the coverage", "about": "These values are gathered from the members' own records, and the series may have further members that aren't given here. A pair of members is compared in the methods that have both. The methods disagree on it if two put it in opposite orders, each by more than any stated margin, and it's otherwise too close to tell if one is within that margin. Signs are counted likewise. A percentage is null where the mean size is within the margin. Agreement between methods doesn't show that they're right.", "quantities": [{"quantity": "the mean energy of HF(g) → HF(surface, split or whole), in eV", "methods_and_checks": ["r²SCAN+rVV10, on the lowest structures that a search on learned potentials and DFT's relaxations found. A mean or a change counts from the starting surface. RPBE, rev-vdW-DF2 and HSE06 are single points on the r²SCAN+rVV10 structures and lattice, and of those only rev-vdW-DF2 has dispersion. The cell keeps the untreated lattice, so a modified layer can be strained. Energies have no zero-point, thermal or spin–orbit terms, and none is a barrier. These values haven't been checked against measurements. The starting surface is a rearranged form, which a search with nothing added found below the surface as it was first made."], "members": [{"member": "0.7 per nm²", "note": "Back bonds broken in the cell: 1. Added atoms that lie beneath a neighbour, other than H on N, O or a halogen: 0. Atoms other than H, N, O, S and halogens that lie over 1.2 Å from the starting places that they best match: 1 Si (up to 1.3 Å). Still whole: 0 of the 1 HF.", "r²SCAN+rVV10": -1.06, "RPBE": -0.89, "rev-vdW-DF2": -0.97, "HSE06": -0.95}, {"member": "1.4 per nm²", "note": "Back bonds broken in the cell: 2. Added atoms that lie beneath a neighbour, other than H on N, O or a halogen: 0. Atoms other than H, N, O, S and halogens that lie over 1.2 Å from the starting places that they best match: 2 Si (up to 1.5 Å). Still whole: 0 of the 2 HF.", "r²SCAN+rVV10": -0.93, "RPBE": -0.73, "rev-vdW-DF2": -0.84, "HSE06": -0.78}, {"member": "2.8 per nm²", "note": "Back bonds broken in the cell: 4. Added atoms that lie beneath a neighbour, other than H on N, O or a halogen: 1. Atoms other than H, N, O, S and halogens that lie over 1.2 Å from the starting places that they best match: 2 Si (up to 4.5 Å). Still whole: 0 of the 4 HF. Formed, and still on the surface: 1 H₂O.", "r²SCAN+rVV10": -0.79, "RPBE": -0.51, "rev-vdW-DF2": -0.69, "HSE06": -0.62}, {"member": "4.1 per nm²", "note": "Back bonds broken in the cell: 8. Added atoms that lie beneath a neighbour, other than H on N, O or a halogen: 1. Atoms other than H, N, O, S and halogens that lie over 1.2 Å from the starting places that they best match: 3 Si (up to 2.7 Å; 1 lifted by over 1.5 Å, and at most 1.8). Still whole: 0 of the 6 HF. New bonds among the surface's own atoms: 2 Si–O. Formed, and still on the surface: 1 H₂O.", "r²SCAN+rVV10": -0.77, "RPBE": -0.56, "rev-vdW-DF2": -0.71, "HSE06": -0.62}, {"member": "5.5 per nm²", "note": "Back bonds broken in the cell: 9. Added atoms that lie beneath a neighbour, other than H on N, O or a halogen: 1. Atoms other than H, N, O, S and halogens that lie over 1.2 Å from the starting places that they best match: 4 Si (up to 2.9 Å; 1 lifted by over 1.5 Å, and at most 1.9). Still whole: 0 of the 8 HF. New bonds among the surface's own atoms: 1 Si–O. Formed, and still on the surface: 3 H₂O.", "r²SCAN+rVV10": -0.77, "RPBE": -0.55, "rev-vdW-DF2": -0.7, "HSE06": -0.62}], "agreement": {"margin": 0.03, "all methods": {"on_each_member's_sign": {"agree": 5, "disagree": 0}, "on_each_pair's_order": {"agree": 7, "disagree": 0, "too_close_to_tell": 3}}, "RPBE against r²SCAN+rVV10": {"on_each_member's_sign": {"agree": 5, "disagree": 0}, "on_each_pair's_order": {"agree": 7, "disagree": 0, "too_close_to_tell": 3}, "mean_difference": 0.216, "mean_absolute_difference_as_percent_of_the_mean_size": 25.0, "mean_absolute_difference_in_changes_between_members_as_percent_of_their_mean_size": 32.4}, "rev-vdW-DF2 against r²SCAN+rVV10": {"on_each_member's_sign": {"agree": 5, "disagree": 0}, "on_each_pair's_order": {"agree": 7, "disagree": 0, "too_close_to_tell": 3}, "mean_difference": 0.082, "mean_absolute_difference_as_percent_of_the_mean_size": 9.5, "mean_absolute_difference_in_changes_between_members_as_percent_of_their_mean_size": 13.5}, "HSE06 against r²SCAN+rVV10": {"on_each_member's_sign": {"agree": 5, "disagree": 0}, "on_each_pair's_order": {"agree": 7, "disagree": 0, "too_close_to_tell": 3}, "mean_difference": 0.146, "mean_absolute_difference_as_percent_of_the_mean_size": 16.9, "mean_absolute_difference_in_changes_between_members_as_percent_of_their_mean_size": 16.2}}}, {"quantity": "the rise of the vacuum level over the slab's inside, in eV", "methods_and_checks": ["r²SCAN+rVV10, on the lowest structures that a search on learned potentials and DFT's relaxations found. A mean or a change counts from the starting surface. RPBE, rev-vdW-DF2 and HSE06 are single points on the r²SCAN+rVV10 structures and lattice, and of those only rev-vdW-DF2 has dispersion. The cell keeps the untreated lattice, so a modified layer can be strained. Energies have no zero-point, thermal or spin–orbit terms, and none is a barrier. These values haven't been checked against measurements. The starting surface is a rearranged form, which a search with nothing added found below the surface as it was first made. A rebuilt layer's shift of levels depends on the structure that its search ended in, which all the methods share. In 76 such layers a second search moved it by a mean 22% (0.24 eV) in r²SCAN+rVV10, and by up to 2 eV, with a change of sign. It moved 78 plain overlayers' shifts by a mean 4%, and seven of those by 0.05 to 0.5 eV."], "members": [{"member": "0.7 per nm²", "r²SCAN+rVV10": -0.23, "RPBE": -0.22, "rev-vdW-DF2": -0.23, "HSE06": -0.24}, {"member": "1.4 per nm²", "r²SCAN+rVV10": -0.06, "RPBE": -0.06, "rev-vdW-DF2": -0.06, "HSE06": -0.06}, {"member": "2.8 per nm²", "r²SCAN+rVV10": -0.5, "RPBE": -0.49, "rev-vdW-DF2": -0.5, "HSE06": -0.51}, {"member": "4.1 per nm²", "r²SCAN+rVV10": -0.03, "RPBE": -0.03, "rev-vdW-DF2": -0.03, "HSE06": -0.03}, {"member": "5.5 per nm²", "r²SCAN+rVV10": -0.19, "RPBE": -0.18, "rev-vdW-DF2": -0.19, "HSE06": -0.19}], "agreement": {"margin": 0.03, "all methods": {"on_each_member's_sign": {"agree": 4, "disagree": 0, "too_close_to_tell": 1}, "on_each_pair's_order": {"agree": 9, "disagree": 0, "too_close_to_tell": 1}}, "RPBE against r²SCAN+rVV10": {"on_each_member's_sign": {"agree": 4, "disagree": 0, "too_close_to_tell": 1}, "on_each_pair's_order": {"agree": 9, "disagree": 0, "too_close_to_tell": 1}, "mean_difference": 0.006, "mean_absolute_difference_as_percent_of_the_mean_size": 3.0, "mean_absolute_difference_in_changes_between_members_as_percent_of_their_mean_size": 2.7}, "rev-vdW-DF2 against r²SCAN+rVV10": {"on_each_member's_sign": {"agree": 4, "disagree": 0, "too_close_to_tell": 1}, "on_each_pair's_order": {"agree": 9, "disagree": 0, "too_close_to_tell": 1}, "mean_difference": 0.0, "mean_absolute_difference_as_percent_of_the_mean_size": 0.0, "mean_absolute_difference_in_changes_between_members_as_percent_of_their_mean_size": 0.0}, "HSE06 against r²SCAN+rVV10": {"on_each_member's_sign": {"agree": 4, "disagree": 0, "too_close_to_tell": 1}, "on_each_pair's_order": {"agree": 9, "disagree": 0, "too_close_to_tell": 1}, "mean_difference": -0.004, "mean_absolute_difference_as_percent_of_the_mean_size": 2.0, "mean_absolute_difference_in_changes_between_members_as_percent_of_their_mean_size": 2.7}}}, {"quantity": "the energy to take off SiF₄(g), in eV", "methods_and_checks": ["r²SCAN+rVV10. Each value is one local removal from the lowest structure that a search found, with ligands from within 5 Å. What stays behind was only relaxed, so a value is an upper bound, and can jump by several eV between members with the atom that was within reach and how well its hole heals. All the methods share those structures, so their agreement doesn't make such a jump a trend in etching. None has been checked against a measurement. RPBE, rev-vdW-DF2 and HSE06 are single points on the r²SCAN+rVV10 structures and lattice, and of those only rev-vdW-DF2 has dispersion. The cell keeps the untreated lattice, so a modified layer can be strained. Energies have no zero-point, thermal or spin–orbit terms, and none is a barrier."], "members": [{"member": "0.7 per nm²", "note": "Bonds cut: 3 Si–O and 3 Si–F. It had 1 of its 4 ligands, and took 3 from other atoms.", "r²SCAN+rVV10": 6.44, "RPBE": 5.38, "rev-vdW-DF2": 5.98, "HSE06": 6.06}, {"member": "1.4 per nm²", "note": "Bonds cut: 2 Si–F and 2 Si–O. It had 2 of its 4 ligands, and took 2 from other atoms.", "r²SCAN+rVV10": 2.16, "RPBE": 1.65, "rev-vdW-DF2": 1.99, "HSE06": 1.85}, {"member": "2.8 per nm²", "note": "Bonds cut: 2 Si–O and 4 Si–F. It had 2 of its 4 ligands, but by the net change it left 1 of those behind, and took 3 from other atoms.", "r²SCAN+rVV10": 1.74, "RPBE": 0.72, "rev-vdW-DF2": 1.42, "HSE06": 1.26}, {"member": "4.1 per nm²", "note": "Bonds cut: 2 Si–F and 2 Si–O. It had 2 of its 4 ligands, and took 2 from other atoms. With the rest in its lowest known form it would be 1.09 eV in r²SCAN+rVV10.", "r²SCAN+rVV10": 1.88, "RPBE": 1.19, "rev-vdW-DF2": 1.74, "HSE06": 1.52}, {"member": "5.5 per nm²", "note": "Bonds cut: 1 Si–O and 1 Si–F. It had 3 of its 4 ligands, and took 1 from other atoms.", "r²SCAN+rVV10": 0.9, "RPBE": 0.2, "rev-vdW-DF2": 0.74, "HSE06": 0.46}], "agreement": {"margin": 0.03, "all methods": {"on_each_member's_sign": {"agree": 5, "disagree": 0}, "on_each_pair's_order": {"agree": 10, "disagree": 0}}, "RPBE against r²SCAN+rVV10": {"on_each_member's_sign": {"agree": 5, "disagree": 0}, "on_each_pair's_order": {"agree": 10, "disagree": 0}, "mean_difference": -0.796, "mean_absolute_difference_as_percent_of_the_mean_size": 30.3, "mean_absolute_difference_in_changes_between_members_as_percent_of_their_mean_size": 12.4}, "rev-vdW-DF2 against r²SCAN+rVV10": {"on_each_member's_sign": {"agree": 5, "disagree": 0}, "on_each_pair's_order": {"agree": 10, "disagree": 0}, "mean_difference": -0.25, "mean_absolute_difference_as_percent_of_the_mean_size": 9.5, "mean_absolute_difference_in_changes_between_members_as_percent_of_their_mean_size": 7.0}, "HSE06 against r²SCAN+rVV10": {"on_each_member's_sign": {"agree": 5, "disagree": 0}, "on_each_pair's_order": {"agree": 10, "disagree": 0}, "mean_difference": -0.394, "mean_absolute_difference_as_percent_of_the_mean_size": 15.0, "mean_absolute_difference_in_changes_between_members_as_percent_of_their_mean_size": 3.7}}}, {"quantity": "the mean energy of HF(g) → HF(surface, split or whole), with the RPA, in eV", "methods_and_checks": ["r²SCAN+rVV10, as for the other mean energy. The RPA is exact exchange and the random-phase approximation's correlation on PBEsol's orbitals, in the DFT code, as single points without spin on the r²SCAN+rVV10 structures, and rSE adds renormalised single excitations. The slabs have one shifted k-point, or 2×2 where that needed a large correction, and 10 Å or more of vacuum, and the response a cutoff of 200 eV, with the DFT code's own corrections for the mesh and that cutoff. A 2×2 mesh moved three such energies by at most 2%, and six with large corrections by 1 to 22% (about 0.02 eV at most). 400 eV moved three on Si(100) by about 1%. These values haven't been checked against measurements."], "members": [{"member": "0.7 per nm²", "r²SCAN+rVV10": -1.06, "RPA": -0.97, "RPA+rSE": -1.0}, {"member": "1.4 per nm²", "r²SCAN+rVV10": -0.93, "RPA": -0.82, "RPA+rSE": -0.88}, {"member": "2.8 per nm²", "r²SCAN+rVV10": -0.79, "RPA": -0.66, "RPA+rSE": -0.76}, {"member": "4.1 per nm²", "r²SCAN+rVV10": -0.77, "RPA": -0.64, "RPA+rSE": -0.74}, {"member": "5.5 per nm²", "r²SCAN+rVV10": -0.77, "RPA": -0.64, "RPA+rSE": -0.74}], "agreement": {"margin": 0.03, "all methods": {"on_each_member's_sign": {"agree": 5, "disagree": 0}, "on_each_pair's_order": {"agree": 7, "disagree": 0, "too_close_to_tell": 3}}, "RPA against r²SCAN+rVV10": {"on_each_member's_sign": {"agree": 5, "disagree": 0}, "on_each_pair's_order": {"agree": 7, "disagree": 0, "too_close_to_tell": 3}, "mean_difference": 0.118, "mean_absolute_difference_as_percent_of_the_mean_size": 13.7, "mean_absolute_difference_in_changes_between_members_as_percent_of_their_mean_size": 13.5}, "RPA+rSE against r²SCAN+rVV10": {"on_each_member's_sign": {"agree": 5, "disagree": 0}, "on_each_pair's_order": {"agree": 7, "disagree": 0, "too_close_to_tell": 3}, "mean_difference": 0.04, "mean_absolute_difference_as_percent_of_the_mean_size": 4.6, "mean_absolute_difference_in_changes_between_members_as_percent_of_their_mean_size": 10.8}}}, {"quantity": "the energy to take off H₂O(g), in eV", "methods_and_checks": ["r²SCAN+rVV10. Each value is one local removal from the lowest structure that a search found, with ligands from within 5 Å. What stays behind was only relaxed, so a value is an upper bound, and can jump by several eV between members with the atom that was within reach and how well its hole heals. All the methods share those structures, so their agreement doesn't make such a jump a trend in etching. None has been checked against a measurement. RPBE, rev-vdW-DF2 and HSE06 are single points on the r²SCAN+rVV10 structures and lattice, and of those only rev-vdW-DF2 has dispersion. The cell keeps the untreated lattice, so a modified layer can be strained. Energies have no zero-point, thermal or spin–orbit terms, and none is a barrier."], "members": [{"member": "1.4 per nm²", "note": "Bonds cut: 1 Si–O and 1 O–H. It had 1 of its 2 ligands, and took 1 from other atoms. With the rest in its lowest known form it would be 0.49 eV in r²SCAN+rVV10.", "r²SCAN+rVV10": 5.62, "RPBE": 5.71, "rev-vdW-DF2": 5.43, "HSE06": 5.88}, {"member": "2.8 per nm²", "note": "Bonds cut: 1 Si–O and 1 O–H. It had 1 of its 2 ligands, and took 1 from other atoms.", "r²SCAN+rVV10": 0.55, "RPBE": 0.19, "rev-vdW-DF2": 0.46, "HSE06": 0.38}, {"member": "4.1 per nm²", "note": "Bonds cut: none. It had 2 of its 2 ligands already.", "r²SCAN+rVV10": 0.82, "RPBE": 0.41, "rev-vdW-DF2": 0.78, "HSE06": 0.62}, {"member": "5.5 per nm²", "note": "Bonds cut: none. It had 2 of its 2 ligands already.", "r²SCAN+rVV10": 0.69, "RPBE": 0.35, "rev-vdW-DF2": 0.63, "HSE06": 0.53}], "agreement": {"margin": 0.03, "all methods": {"on_each_member's_sign": {"agree": 4, "disagree": 0}, "on_each_pair's_order": {"agree": 6, "disagree": 0}}, "RPBE against r²SCAN+rVV10": {"on_each_member's_sign": {"agree": 4, "disagree": 0}, "on_each_pair's_order": {"agree": 6, "disagree": 0}, "mean_difference": -0.255, "mean_absolute_difference_as_percent_of_the_mean_size": 15.6, "mean_absolute_difference_in_changes_between_members_as_percent_of_their_mean_size": 9.9}, "rev-vdW-DF2 against r²SCAN+rVV10": {"on_each_member's_sign": {"agree": 4, "disagree": 0}, "on_each_pair's_order": {"agree": 6, "disagree": 0}, "mean_difference": -0.095, "mean_absolute_difference_as_percent_of_the_mean_size": 4.9, "mean_absolute_difference_in_changes_between_members_as_percent_of_their_mean_size": 3.1}, "HSE06 against r²SCAN+rVV10": {"on_each_member's_sign": {"agree": 4, "disagree": 0}, "on_each_pair's_order": {"agree": 6, "disagree": 0}, "mean_difference": -0.0675, "mean_absolute_difference_as_percent_of_the_mean_size": 10.3, "mean_absolute_difference_in_changes_between_members_as_percent_of_their_mean_size": 9.1}}}]}